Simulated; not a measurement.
{"material": "R-3m Bi₂Te₃(0001) on P4/nmm SnO(001)", "family": "junctions of semiconductors and insulators", "design": {"substrate": "SnO", "film": "Bi2Te3", "fit": 1}, "method": "One abrupt interface between two stoichiometric slabs in vacuum, at 0 K, with the film strained to the substrate. Indices are on the axes of each space group's standard setting. Each crystal was relaxed beforehand in r²SCAN+rVV10 in VASP. The learned potential PET-MAD ranked its faces and endings, and with D3 chose the arrangement, and but for magnetic metals and some other magnets set the film's thinning and inner displacements and each slab's far face, which DFT holds as they are. r²SCAN+rVV10 in our DFT code (PAW, 480 eV, dipole correction) relaxed up to 6 Å on each side of the interface, and the same atoms of each slab alone, for up to three pairs of endings. The values are those of the pair with the highest work of separation less the cost of its two cuts, which is the potential's less what the bare slabs gain in DFT. Band edges are those of the unstrained bulk crystals in HSE06, plus any spin–orbit shift, lined up by the atoms' potentials in each slab's middle, and followed to the interface along any field there. The spin–orbit shifts of SnO and Bi₂Te₃ are HSE06's own, on that build. They're how far the whole zone's edges move, against the mean potential, when the coupling is turned on.", "check_against_measurements": {"summary": "The valence offsets were compared with published measurements on 103 pairs, whatever face was measured, and the conduction offsets on 40, many of them derived from measured gaps. They were 0.91 and 0.93 eV off (root mean square). Half of the valence offsets were within 0.38 eV, but 19 missed by over 1 eV, and the worst by 3.9 eV. Sorted afterwards, those with a face that is said to be made neutral by a partly filled plane, or with a warning of a field, did no better than predicting no change, and those with a gap of over 6 eV were about 1.2 eV off. The work and the dipole are unchecked. About a fifth of the library was added after this comparison: most of its magnets, ordered alloys and semimetals, every crystal of over 24 atoms, and those with Pr, Nd or a noble gas.", "properties": {"valence offset": {"bar": "missed, with a mean error in a change of 0.92 eV, against a bar of 0.35 and 1.76 for predicting no change", "least_change_taken_as_resolved": "0.95 eV"}, "conduction offset": {"bar": "missed, with a mean error in a change of 0.70 eV, against a bar of 0.35 and 1.42 for predicting no change", "least_change_taken_as_resolved": "0.95 eV"}}}, "known_limit": "Our DFT code often warns that a k-mesh, which is shifted off Γ, lacks the crystal's symmetry. For 107 bulk crystals with that warning, the HSE06 gaps were within 0.1 eV of VASP's. Its effect on the slabs is untested.", "warnings": ["Nothing tests how far the two crystals would react in time, or whether this interface could be grown. Other faces, endings or oxygen contents can give very different values."], "caution": "Some of these results are doubtful; see the notes after them.", "substrate": {"formula": "SnO", "space_group": "P4/nmm", "lattice_lengths_A": [3.797, 3.797, 4.771], "face": "(001)", "cells_in_the_ending": 1, "outer_planes_before_relaxing": "Sn, O₂ at 1.2 Å, Sn at 2.3 Å", "on_the_relaxed_bare_face": "each element's outermost atom lies at a depth of 0.0 Å for Sn and 1.2 Å for O", "hse06_gap_eV": 0.24, "r2scan_rvv10_gap_without_spin_orbit_coupling_eV": -0.01, "spin_orbit_coupling_included": true, "bare_ionisation_energy_eV": 4.37, "bare_electron_affinity_eV": 4.13}, "film": {"formula": "Bi2Te3", "space_group": "R-3m", "lattice_lengths_A": [4.393, 4.393, 31.582], "face": "(0001)", "cells_in_the_ending": 1, "outer_planes_before_relaxing": "Te, Bi at 1.7 Å", "on_the_relaxed_bare_face": "each element's outermost atom lies at a depth of 0.0 Å for Te and 1.7 Å for Bi", "note": "The lattice lengths are the unstrained crystal's, and the bare levels the strained film's.", "hse06_gap_eV": 0.08, "r2scan_rvv10_gap_without_spin_orbit_coupling_eV": 0.72, "spin_orbit_coupling_included": true, "bare_ionisation_energy_eV": 5.38, "bare_electron_affinity_eV": 5.29}, "fit": "5 cells of Bi₂Te₃(0001) on 6 of SnO(001), with [10-10] along [100], in 86.5 Å² and 195 atoms; the film is strained by +3.7% and −0.2% in the plane and −2.1% along its normal", "values": {"valence_offset_eV": null, "conduction_offset_eV": null, "work_of_separation_J_per_m2": 0.27, "shortest_distance_across_A": 3.89, "interface_dipole_eV": null, "alignment": null}, "standard_errors": {}, "definitions": {"valence_offset_eV": "The film's valence edge less the substrate's.", "conduction_offset_eV": "The film's conduction edge less the substrate's.", "work_of_separation_J_per_m2": "The energy to part the interface into two relaxed slabs, with the film still strained.", "shortest_distance_across_A": "The shortest distance between an atom of the substrate and one of the film.", "interface_dipole_eV": "How far joining raises the film's levels against the substrate's, from where a common vacuum level puts them."}, "search": ["the learned potential PET-MAD, with D3's dispersion, relaxed 32 placings, and has a work of separation of 0.23 J/m² for this one", "SnO ends, before relaxing and in one cell of its face, in Sn, O₂ at 1.2 Å, Sn at 2.3 Å", "Bi₂Te₃ ends, before relaxing and in one cell of its face, in Te, Bi at 1.7 Å"], "other_endings": [], "bonding": "shortest distance across 3.89 Å (Te–Sn, the film's atom first); contacts within 1.17 times their covalent radii and 0.7 Å of both atoms' shortest: none", "structure": {"cell_A": [[-7.594, 0.0, 0.0], [-3.797, -11.392, 0.0], [0.0, 0.0, 67.2]], "symbols": "Sn O O Sn Sn O O Sn Sn O O Sn Sn O O Sn Sn O O Sn Sn O O Sn Sn O O Sn Sn O O Sn Sn O O Sn Sn O O Sn Sn O O Sn Sn O O Sn Sn O O Sn Sn O O Sn Sn O O Sn Sn O O Sn Sn O O Sn Sn O O Sn Sn O O Sn Sn O O Sn Sn O O Sn Sn O O Sn Sn O O Sn Sn O O Sn Sn O O Sn Sn O O Sn Sn O O Sn Sn O O Sn Sn O O Sn Sn O O Sn Te Bi Te Bi Te Te Bi Te Bi Te Te Bi Te Bi Te Te Bi Te Bi Te Te Bi Te Bi Te Te Bi Te Bi Te Te Bi Te Bi Te Te Bi Te Bi Te Te Bi Te Bi Te Te Bi Te Bi Te Te Bi Te Bi Te Te Bi Te Bi Te Te Bi Te Bi Te Te Bi Te Bi Te Te Bi Te Bi Te", "substrate_atoms": 120, "positions_from_the_learned_potential_A": [[-7.6, -5.69, 7.09], [-7.6, -7.59, 8.25], [-5.7, -5.69, 8.25], [-5.7, -7.59, 9.4], [-7.59, -5.7, 11.99], [-7.59, -7.59, 13.14], [-5.7, -5.7, 13.14], [-5.7, -7.59, 14.3], [-7.59, -5.7, 16.76], [-7.59, -7.59, 17.91], [-5.7, -5.7, 17.91], [-5.7, -7.59, 19.07], [-7.59, -5.7, 21.53], [-7.59, -7.59, 22.68], [-5.7, -5.7, 22.68], [-5.7, -7.59, 23.84], [-7.59, -5.69, 26.47], [-7.59, -7.58, 27.61], [-5.68, -5.7, 27.58], [-5.67, -7.6, 28.74], [-7.6, -1.9, 7.09], [-7.6, -3.79, 8.25], [-5.7, -1.9, 8.25], [-5.7, -3.79, 9.4], [-7.59, -1.9, 11.99], [-7.59, -3.8, 13.14], [-5.7, -1.9, 13.14], [-5.7, -3.8, 14.3], [-7.59, -1.9, 16.76], [-7.59, -3.8, 17.91], [-5.7, -1.9, 17.91], [-5.7, -3.8, 19.07], [-7.59, -1.9, 21.53], [-7.59, -3.8, 22.68], [-5.7, -1.9, 22.68], [-5.7, -3.8, 23.84], [-7.59, -1.91, 26.47], [-7.59, -3.79, 27.65], [-5.68, -1.9, 27.58], [-5.65, -3.8, 28.75], [-3.8, -5.69, 7.09], [-3.8, -7.59, 8.25], [-1.9, -5.69, 8.25], [-9.5, -7.59, 9.4], [-3.8, -5.7, 11.99], [-3.8, -7.59, 13.14], [-1.9, -5.7, 13.14], [-9.49, -7.59, 14.3], [-3.8, -5.7, 16.76], [-3.8, -7.59, 17.91], [-1.9, -5.7, 17.91], [-9.49, -7.59, 19.07], [-3.8, -5.7, 21.53], [-3.8, -7.59, 22.68], [-1.9, -5.7, 22.68], [-9.49, -7.59, 23.84], [-3.8, -5.7, 26.41], [-3.8, -7.6, 27.53], [-1.91, -5.69, 27.57], [-9.52, -7.6, 28.74], [-3.8, -1.9, 7.09], [-3.8, -3.79, 8.25], [-1.9, -1.9, 8.25], [-1.9, -3.79, 9.4], [-3.8, -1.9, 11.99], [-3.8, -3.8, 13.14], [-1.9, -1.9, 13.14], [-1.9, -3.8, 14.3], [-3.8, -1.9, 16.76], [-3.8, -3.8, 17.91], [-1.9, -1.9, 17.91], [-1.9, -3.8, 19.07], [-3.8, -1.9, 21.53], [-3.8, -3.8, 22.68], [-1.9, -1.9, 22.68], [-1.9, -3.8, 23.84], [-3.8, -1.89, 26.42], [-3.8, -3.8, 27.52], [-1.91, -1.9, 27.58], [-1.94, -3.8, 28.75], [-7.6, -9.49, 7.09], [-7.6, -11.39, 8.25], [-5.7, -9.49, 8.25], [-5.7, -11.39, 9.4], [-7.59, -9.49, 11.99], [-3.8, 0.0, 13.14], [-5.7, -9.49, 13.14], [-1.9, 0.0, 14.3], [-7.59, -9.49, 16.76], [-3.8, 0.0, 17.91], [-5.7, -9.49, 17.91], [-1.9, 0.0, 19.07], [-7.59, -9.49, 21.53], [-3.8, 0.0, 22.68], [-5.7, -9.49, 22.68], [-1.9, 0.0, 23.84], [-7.59, -9.47, 26.44], [-7.59, -11.38, 27.55], [-5.68, -9.5, 27.56], [-5.71, -11.39, 28.74], [-3.8, -9.49, 7.09], [-3.8, -11.39, 8.25], [-9.5, -9.49, 8.25], [-9.5, -11.39, 9.4], [-3.8, -9.49, 11.99], [0.0, 0.0, 13.14], [-9.49, -9.49, 13.14], [-5.7, 0.0, 14.3], [-3.8, -9.49, 16.76], [0.0, 0.0, 17.91], [-9.49, -9.49, 17.91], [-5.7, 0.0, 19.07], [-3.8, -9.49, 21.53], [0.0, 0.0, 22.68], [-9.49, -9.49, 22.68], [-5.7, 0.0, 23.84], [-3.79, -9.51, 26.42], [-7.59, -0.0, 27.6], [-9.49, -9.49, 27.56], [-9.47, -11.39, 28.74], [-5.29, -3.73, 60.11], [-6.52, -6.0, 58.45], [-7.74, -3.73, 56.41], [-5.16, -3.73, 54.41], [-6.4, -6.01, 52.74], [-7.75, -3.74, 49.78], [-9.0, -6.01, 48.1], [-6.45, -6.01, 46.1], [-7.7, -3.73, 44.1], [-8.94, -6.01, 42.42], [-6.49, -6.01, 39.47], [-7.73, -3.73, 37.79], [-5.15, -3.73, 35.79], [-6.34, -6.02, 33.78], [-7.59, -3.73, 32.15], [-9.08, -6.01, 60.11], [-10.31, -8.28, 58.45], [-3.94, -6.01, 56.41], [-8.96, -6.0, 54.41], [-10.2, -8.29, 52.74], [-3.96, -6.01, 49.78], [-5.2, -8.29, 48.1], [-10.24, -8.29, 46.1], [-3.9, -6.0, 44.1], [-5.14, -8.29, 42.42], [-10.29, -8.29, 39.47], [-3.93, -6.01, 37.79], [-8.93, -6.01, 35.79], [-10.16, -8.28, 33.76], [-3.8, -5.99, 32.08], [-9.08, -10.56, 60.11], [-6.52, -1.45, 58.45], [-3.94, -10.56, 56.41], [-8.96, -10.56, 54.41], [-6.4, -1.45, 52.74], [-3.96, -10.57, 49.78], [-1.4, -1.45, 48.1], [-6.45, -1.45, 46.1], [-3.9, -10.56, 44.1], [-1.34, -1.45, 42.42], [-6.49, -1.46, 39.47], [-3.93, -10.57, 37.79], [-8.94, -10.56, 35.79], [-6.35, -1.44, 33.78], [-3.8, -10.54, 32.12], [-5.29, -8.29, 60.11], [-6.52, -10.56, 58.45], [-7.74, -8.28, 56.41], [-5.16, -8.28, 54.41], [-6.4, -10.56, 52.74], [-7.75, -8.29, 49.78], [-9.0, -10.57, 48.1], [-6.45, -10.57, 46.1], [-7.7, -8.28, 44.1], [-8.94, -10.56, 42.42], [-6.49, -10.57, 39.47], [-7.73, -8.29, 37.79], [-5.15, -8.3, 35.79], [-6.36, -10.58, 33.77], [-7.6, -8.32, 32.13], [-1.49, -1.45, 60.11], [-2.72, -3.73, 58.45], [-3.94, -1.45, 56.41], [-1.37, -1.45, 54.41], [-2.61, -3.73, 52.74], [-3.96, -1.46, 49.78], [-5.2, -3.73, 48.1], [-2.65, -3.73, 46.1], [-3.9, -1.45, 44.1], [-5.14, -3.73, 42.42], [-2.69, -3.74, 39.47], [-3.93, -1.45, 37.79], [-1.34, -1.45, 35.79], [-2.57, -3.73, 33.76], [-3.8, -1.48, 32.09]], "relaxed_positions_A": [[-7.6, -5.69, 7.09], [-7.6, -7.59, 8.25], [-5.7, -5.69, 8.25], [-5.7, -7.59, 9.4], [-7.59, -5.7, 11.99], [-7.59, -7.59, 13.14], [-5.7, -5.7, 13.14], [-5.7, -7.59, 14.3], [-7.59, -5.7, 16.76], [-7.59, -7.59, 17.91], [-5.7, -5.7, 17.91], [-5.7, -7.59, 19.07], [-7.59, -5.7, 21.53], [-7.59, -7.59, 22.68], [-5.7, -5.7, 22.68], [-5.7, -7.59, 23.84], [-7.59, -5.69, 26.42], [-7.59, -7.59, 27.59], [-5.68, -5.7, 27.55], [-5.67, -7.6, 28.71], [-7.6, -1.9, 7.09], [-7.6, -3.79, 8.25], [-5.7, -1.9, 8.25], [-5.7, -3.79, 9.4], [-7.59, -1.9, 11.99], [-7.59, -3.8, 13.14], [-5.7, -1.9, 13.14], [-5.7, -3.8, 14.3], [-7.59, -1.9, 16.76], [-7.59, -3.8, 17.91], [-5.7, -1.9, 17.91], [-5.7, -3.8, 19.07], [-7.59, -1.9, 21.53], [-7.59, -3.8, 22.68], [-5.7, -1.9, 22.68], [-5.7, -3.8, 23.84], [-7.59, -1.91, 26.42], [-7.59, -3.8, 27.59], [-5.68, -1.9, 27.55], [-5.66, -3.8, 28.71], [-3.8, -5.69, 7.09], [-3.8, -7.59, 8.25], [-1.9, -5.69, 8.25], [-9.5, -7.59, 9.4], [-3.8, -5.7, 11.99], [-3.8, -7.59, 13.14], [-1.9, -5.7, 13.14], [-9.49, -7.59, 14.3], [-3.8, -5.7, 16.76], [-3.8, -7.59, 17.91], [-1.9, -5.7, 17.91], [-9.49, -7.59, 19.07], [-3.8, -5.7, 21.53], [-3.8, -7.59, 22.68], [-1.9, -5.7, 22.68], [-9.49, -7.59, 23.84], [-3.8, -5.7, 26.38], [-3.79, -7.6, 27.52], [-1.91, -5.7, 27.55], [-9.51, -7.59, 28.71], [-3.8, -1.9, 7.09], [-3.8, -3.79, 8.25], [-1.9, -1.9, 8.25], [-1.9, -3.79, 9.4], [-3.8, -1.9, 11.99], [-3.8, -3.8, 13.14], [-1.9, -1.9, 13.14], [-1.9, -3.8, 14.3], [-3.8, -1.9, 16.76], [-3.8, -3.8, 17.91], [-1.9, -1.9, 17.91], [-1.9, -3.8, 19.07], [-3.8, -1.9, 21.53], [-3.8, -3.8, 22.68], [-1.9, -1.9, 22.68], [-1.9, -3.8, 23.84], [-3.8, -1.89, 26.38], [-3.8, -3.8, 27.5], [-1.91, -1.9, 27.55], [-1.93, -3.8, 28.71], [-7.6, -9.49, 7.09], [-7.6, -11.39, 8.25], [-5.7, -9.49, 8.25], [-5.7, -11.39, 9.4], [-7.59, -9.49, 11.99], [-3.8, 0.0, 13.14], [-5.7, -9.49, 13.14], [-1.9, 0.0, 14.3], [-7.59, -9.49, 16.76], [-3.8, 0.0, 17.91], [-5.7, -9.49, 17.91], [-1.9, 0.0, 19.07], [-7.59, -9.49, 21.53], [-3.8, 0.0, 22.68], [-5.7, -9.49, 22.68], [-1.9, 0.0, 23.84], [-7.59, -9.48, 26.41], [-7.59, -11.38, 27.53], [-5.69, -9.49, 27.55], [-5.71, -11.39, 28.71], [-3.8, -9.49, 7.09], [-3.8, -11.39, 8.25], [-9.5, -9.49, 8.25], [-9.5, -11.39, 9.4], [-3.8, -9.49, 11.99], [0.0, 0.0, 13.14], [-9.49, -9.49, 13.14], [-5.7, 0.0, 14.3], [-3.8, -9.49, 16.76], [0.0, 0.0, 17.91], [-9.49, -9.49, 17.91], [-5.7, 0.0, 19.07], [-3.8, -9.49, 21.53], [0.0, 0.0, 22.68], [-9.49, -9.49, 22.68], [-5.7, 0.0, 23.84], [-3.79, -9.51, 26.4], [-7.59, -0.01, 27.57], [-9.49, -9.49, 27.55], [-9.48, -11.39, 28.71], [-5.3, -3.73, 60.08], [-6.53, -6.0, 58.42], [-7.75, -3.73, 56.38], [-5.17, -3.72, 54.38], [-6.41, -6.01, 52.71], [-7.76, -3.73, 49.75], [-9.01, -6.01, 48.07], [-6.46, -6.01, 46.07], [-7.7, -3.72, 44.07], [-8.94, -6.01, 42.39], [-6.5, -6.01, 39.44], [-7.74, -3.73, 37.76], [-5.16, -3.73, 35.74], [-6.35, -6.01, 33.75], [-7.6, -3.73, 32.09], [-9.09, -6.0, 60.08], [-10.32, -8.28, 58.42], [-3.95, -6.0, 56.38], [-8.97, -6.0, 54.38], [-10.21, -8.28, 52.71], [-3.97, -6.01, 49.75], [-5.21, -8.29, 48.07], [-10.25, -8.29, 46.07], [-3.91, -6.0, 44.07], [-5.15, -8.28, 42.39], [-10.3, -8.29, 39.44], [-3.94, -6.01, 37.76], [-8.94, -6.01, 35.75], [-10.16, -8.28, 33.74], [-3.79, -5.99, 32.04], [-9.09, -10.56, 60.08], [-6.53, -1.45, 58.42], [-3.95, -10.56, 56.38], [-8.97, -10.56, 54.38], [-6.41, -1.45, 52.71], [-3.97, -10.57, 49.75], [-1.41, -1.45, 48.07], [-6.46, -1.45, 46.07], [-3.91, -10.56, 44.07], [-1.35, -1.45, 42.39], [-6.5, -1.45, 39.44], [-3.94, -10.56, 37.76], [-8.95, -10.56, 35.75], [-6.35, -1.45, 33.75], [-3.8, -10.54, 32.07], [-5.3, -8.28, 60.08], [-6.53, -10.56, 58.42], [-7.75, -8.28, 56.38], [-5.17, -8.28, 54.38], [-6.41, -10.56, 52.71], [-7.76, -8.29, 49.75], [-9.01, -10.56, 48.07], [-6.46, -10.56, 46.07], [-7.7, -8.28, 44.07], [-8.94, -10.56, 42.39], [-6.5, -10.57, 39.44], [-7.74, -8.29, 37.76], [-5.15, -8.29, 35.74], [-6.36, -10.57, 33.74], [-7.6, -8.32, 32.08], [-1.5, -1.45, 60.08], [-2.73, -3.72, 58.42], [-3.95, -1.45, 56.38], [-1.38, -1.45, 54.38], [-2.62, -3.73, 52.71], [-3.97, -1.45, 49.75], [-5.21, -3.73, 48.07], [-2.66, -3.73, 46.07], [-3.91, -1.45, 44.07], [-5.15, -3.73, 42.39], [-2.7, -3.73, 39.44], [-3.94, -1.45, 37.76], [-1.34, -1.45, 35.75], [-2.57, -3.73, 33.74], [-3.79, -1.47, 32.05]], "largest_force_eV_per_A": 0.052}, "notes_on_the_results": {"warnings": ["r²SCAN all but closes SnO's gap, so its edges are less sure.", "Spin–orbit coupling may close or invert Bi₂Te₃'s gap, so its edges may be out by a few tenths of an eV.", "The comparison with measurements had no search of the whole zone, and took every spin–orbit shift from r²SCAN, so it doesn't test how the edges of SnO and Bi₂Te₃ are found here."], "why_null": "Values of valence_offset_eV, conduction_offset_eV, interface_dipole_eV and alignment that aren't known to be sound are left out."}, "run_times": ["structure search with the learned potential PET-MAD and D3 (195 atoms): 438 s on 16 vCPUs (AMD EPYC).", "r²SCAN+rVV10 potentials and edges of a bulk crystal in our DFT code, 2 runs (4 to 5 atoms): 7 s each on 16 vCPUs (AMD EPYC, Intel Xeon).", "HSE06 band edges of a bulk crystal in our DFT code, 2 runs (4 to 5 atoms): 8 to 10 s each on 16 vCPUs (AMD EPYC).", "r²SCAN+rVV10 relaxation of a slab in our DFT code, 3 runs (75 to 195 atoms): 121 to 748 s each on 16 vCPUs (AMD EPYC, Intel Xeon).", "r²SCAN+rVV10 single point of a slab in our DFT code (195 atoms): 332 s on 60 vCPUs (Intel Xeon).", "r²SCAN+rVV10 single point of a slab in our DFT code, 2 runs (75 to 120 atoms): 121 to 165 s each on 16 vCPUs (AMD EPYC, Intel Xeon).", "HSE06 band edges of SnO, at listed points and over the zone, in our DFT code (4 atoms): 9 s on 16 vCPUs (AMD EPYC).", "HSE06 band edges of SnO over the zone, without and with spin–orbit coupling, each started from r²SCAN, in our DFT code (4 atoms): 87 s on 16 vCPUs (Intel Xeon).", "HSE06 band edges of Bi₂Te₃, at listed points and over the zone, in our DFT code (5 atoms): 14 s on 16 vCPUs (AMD EPYC).", "HSE06 band edges of Bi₂Te₃ over the zone, without and with spin–orbit coupling, each started from r²SCAN, in our DFT code (5 atoms): 174 s on 16 vCPUs (Intel Xeon)."]}